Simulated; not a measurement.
{"material": "Fm-3m NiSi₂(110) on Cm InGa₃N₄(010) [wurtzite (11-20)]", "family": "metals on semiconductors and insulators", "design": {"substrate": "InGa3N4", "film": "NiSi2", "fit": 1}, "method": "One abrupt interface between two stoichiometric slabs in vacuum, at 0 K, with the film strained to the substrate. Indices are on the axes of each space group's standard setting. Each crystal was relaxed beforehand in r²SCAN+rVV10 in VASP. The learned potential PET-MAD ranked its faces and endings, and with D3 chose the arrangement, and but for magnetic metals and some other magnets set the film's thinning and inner displacements and each slab's far face, which DFT holds as they are. r²SCAN+rVV10 in our DFT code (PAW, 480 eV, dipole correction) relaxed up to 6 Å on each side of the interface, and the same atoms of each slab alone, for up to three pairs of endings. The values are those of the pair with the highest work of separation less the cost of its two cuts, which is the potential's less what the bare slabs gain in DFT. Band edges are those of the unstrained bulk crystals in HSE06, plus any spin–orbit shift from r²SCAN in VASP, lined up by the atoms' potentials in each slab's middle, and followed to the interface along any field there.", "check_against_measurements": {"summary": "The barriers were compared with published measurements on 249 pairs, whatever face was measured and with a pair's two barriers related by its measured gap, and were 0.45 eV off for electrons and 0.53 for holes (root mean square), with the largest misses on wide gaps. Their differences between two substrates under one metal beat predicting none, though for electrons only narrowly without the gaps of over 5 eV, but those between two metals on one substrate didn't: they were 0.44 eV off against 0.38, though 70% of those measured at 0.2 eV or more had the right sign. The works were compared with those of 62 pairs, mostly from liquid drops on ceramics or glass and then raised by 28% (the median by which the solid metals' calculated surface energies exceed their liquids' measured surface tensions), and were 0.76 J/m² too high on average, most of all on nitrides, SiC and diamond, and their differences were worse than predicting none (1.04 against 0.54 J/m²). The dipole is unchecked. Where two metals' barriers were calculated to differ by 0.65 eV or more, the measured difference was typically a third of that, so a ranking of metals is the calculation's, and may not hold in real contacts. The 25 electron barriers that were calculated at 0.6 eV or less, with 1.5 eV or more for holes, were 0.5 eV too low on average. About a fifth of the library was added after this comparison: most of its magnets, ordered alloys and semimetals, every crystal of over 24 atoms, and those with Pr, Nd or a noble gas. Eleven electron barriers with those metals, seven of them Cr's, were then 0.77 eV off, or 0.43 without Cr on BN, which was 2.2 eV too low. Three more were stopped unfinished.", "properties": {"electron barrier": {"bar": "missed, with an error in a change of substrate of 0.63 eV, against a bar of 0.40 and 1.31 for predicting no change", "least_change_taken_as_resolved": "0.65 eV"}, "hole barrier": {"bar": "missed, with an error in a change of substrate of 0.80 eV, against a bar of 0.40 and 1.71 for predicting no change", "least_change_taken_as_resolved": "0.8 eV"}}, "failed": {"a barrier's change between two metals on one substrate": "an error of 0.44 eV, against a bar of 0.40 and 0.38 for predicting no change", "work of separation": "an error in a change of 1.04 J/m², against a bar of 0.45 and 0.54 for predicting no change"}}, "known_limit": "Against measurements of liquid metals on crystals with a gap, this method's works of separation did worse than predicting no change. They are those of ideal, clean faces, and can be many times the measured ones, above all on diamond, SiC and nitrides. Our DFT code often warns that a k-mesh, which is shifted off Γ, lacks the crystal's symmetry. For 107 bulk crystals with that warning, the HSE06 gaps were within 0.1 eV of VASP's. Its effect on the slabs is untested.", "warnings": ["InGa₃N₄ is a small ordered cell, which stands for a crystal whose mixed atoms are usually disordered. Its gap and band edges may differ from a random one's by a few tenths of an eV.", "Nothing tests how far the two crystals would react in time, or whether this interface could be grown. Other faces, endings or oxygen contents can give very different values."], "caution": "Some of these results are doubtful; see the notes after them.", "substrate": {"formula": "InGa3N4", "space_group": "Cm", "lattice_lengths_A": [12.058, 3.263, 5.677], "face": "(010)", "cells_in_the_ending": 1, "outer_planes_before_relaxing": "InGa₃N₄, InGa₃N₄ at 1.6 Å", "on_the_relaxed_bare_face": "each element's outermost atom lies at a depth of 0.0 Å for N, 0.1 Å for In and 0.4 Å for Ga", "hse06_gap_eV": 2.19, "r2scan_rvv10_gap_without_spin_orbit_coupling_eV": 1.36, "spin_orbit_coupling_included": true, "bare_ionisation_energy_eV": 6.17, "bare_electron_affinity_eV": 3.99}, "film": {"formula": "NiSi2", "space_group": "Fm-3m", "lattice_lengths_A": [5.375, 5.375, 5.375], "face": "(110)", "cells_in_the_ending": 1, "outer_planes_before_relaxing": "NiSi₂, NiSi₂ at 1.9 Å", "on_the_relaxed_bare_face": "each element's outermost atom lies at a depth of 0.0 Å for Si and 0.1 Å for Ni", "note": "The lattice lengths are the unstrained crystal's, and the bare levels the strained film's.", "bare_work_function_eV": 4.72}, "fit": "6 cells of NiSi₂(110) on 2 of InGa₃N₄(010), with [001] along [101], in 121.1 Å² and 350 atoms; the film is strained by −0.3% and −0.9% in the plane and +0.6% along its normal", "values": {"electron_barrier_eV": -0.09, "hole_barrier_eV": 2.27, "work_of_separation_J_per_m2": 1.68, "shortest_distance_across_A": 1.81, "interface_dipole_eV": 0.82}, "standard_errors": {"electron_barrier_eV": 0.2, "hole_barrier_eV": 0.2, "interface_dipole_eV": 0.2}, "definitions": {"electron_barrier_eV": "The substrate's conduction edge less the Fermi level.", "hole_barrier_eV": "The Fermi level less the substrate's valence edge.", "work_of_separation_J_per_m2": "The energy to part the interface into two relaxed slabs, with the film still strained.", "shortest_distance_across_A": "The shortest distance between an atom of the substrate and one of the film.", "interface_dipole_eV": "How far joining raises the film's levels against the substrate's, from where a common vacuum level puts them.", "standard_errors": "Rough allowances for tied endings, a field in a slab, charge in r²SCAN's bands or a semimetal's gap on the k-mesh. They aren't statistical, and leave out the method's own error."}, "search": ["the learned potential PET-MAD, with D3's dispersion, relaxed 32 placings, and has a work of separation of 1.71 J/m² for this one", "InGa₃N₄ ends, before relaxing and in one cell of its face, in InGa₃N₄, InGa₃N₄ at 1.6 Å", "NiSi₂ ends, before relaxing and in one cell of its face, in NiSi₂, NiSi₂ at 1.9 Å", "InGa₃N₄'s indices are on its ordered cell's axes, and its (010) is the (11-20) face of its parent wurtzite"], "other_endings": [], "bonding": "shortest distance across 1.81 Å (Si–N, the film's atom first); contacts within 1.17 times their covalent radii and 0.7 Å of both atoms' shortest: Si–N 5.8 per nm² at 1.81–1.86 Å, Ni–N 0.8 per nm² at 2.19 Å, Si–Ga 4.1 per nm² at 2.37–2.49 Å, Ni–Ga 3.3 per nm² at 2.43–2.76 Å, Ni–In 1.7 per nm² at 2.49–2.59 Å, Si–In 1.7 per nm² at 2.57–2.63 Å", "structure": {"cell_A": [[0.051, 10.665, 0.0], [-11.353, 0.0, 0.0], [0.0, 0.0, 48.0]], "symbols": "In Ga Ga Ga N N N N In Ga Ga Ga N N N N In Ga Ga Ga N N N N In Ga Ga Ga N N N N In Ga Ga Ga N N N N In Ga Ga Ga N N N N In Ga Ga Ga N N N N In Ga Ga Ga N N N N In Ga Ga Ga N N N N In Ga Ga Ga N N N N In Ga Ga Ga N N N N In Ga Ga Ga N N N N In Ga Ga Ga N N N N In Ga Ga Ga N N N N In Ga Ga Ga N N N N In Ga Ga Ga N N N N In Ga Ga Ga N N N N In Ga Ga Ga N N N N In Ga Ga Ga N N N N In Ga Ga Ga N N N N In Ga Ga Ga N N N N In Ga Ga Ga N N N N In Ga Ga Ga N N N N In Ga Ga Ga N N N N In Ga Ga Ga N N N N In Ga Ga Ga N N N N In Ga Ga Ga N N N N In Ga Ga Ga N N N N Ni Si Si Ni Si Si Ni Si Si Ni Si Si Ni Si Si Ni Si Si Ni Si Si Ni Si Si Ni Si Si Ni Si Si Ni Si Si Ni Si Si Ni Si Si Ni Si Si Ni Si Si Ni Si Si Ni Si Si Ni Si Si Ni Si Si Ni Si Si Ni Si Si Ni Si Si Ni Si Si Ni Si Si Ni Si Si Ni Si Si Ni Si Si Ni Si Si Ni Si Si Ni Si Si Ni Si Si Ni Si Si Ni Si Si Ni Si Si Ni Si Si Ni Si Si Ni Si Si Ni Si Si Ni Si Si Ni Si Si Ni Si Si Ni Si Si", "substrate_atoms": 224, "positions_from_the_learned_potential_A": [[-2.91, 5.26, 6.72], [-4.49, 2.55, 7.02], [-3.04, 10.59, 6.99], [-4.52, 7.87, 7.07], [-2.78, 3.23, 6.78], [-4.68, 0.77, 6.57], [-2.88, 8.75, 6.91], [-4.81, 6.09, 6.72], [-5.72, 0.02, 8.24], [-1.85, 8.04, 8.38], [0.02, 5.36, 8.31], [-1.86, 2.66, 8.36], [-5.66, 8.57, 8.44], [-1.75, 6.1, 8.27], [-11.34, 3.35, 8.37], [-2.03, 0.7, 8.38], [-2.79, 5.35, 9.97], [-4.71, 2.7, 10.04], [-2.88, 0.01, 10.02], [-4.7, 7.96, 10.05], [-2.81, 3.22, 10.01], [-4.66, 0.77, 9.95], [-2.83, 8.67, 10.03], [-4.82, 6.0, 9.99], [-5.67, 0.0, 11.63], [-1.86, 8.04, 11.63], [-0.0, 5.35, 11.63], [-1.9, 2.62, 11.63], [-5.63, 8.54, 11.63], [-1.76, 6.12, 11.63], [-0.01, 3.35, 11.63], [-2.0, 0.67, 11.63], [-2.81, 5.33, 13.26], [-4.73, 2.71, 13.26], [-2.87, 0.02, 13.26], [-4.71, 7.96, 13.26], [-2.82, 3.21, 13.26], [-4.63, 0.78, 13.26], [-2.83, 8.68, 13.26], [-4.82, 6.0, 13.26], [-5.67, 0.0, 14.89], [-1.86, 8.04, 14.89], [-0.0, 5.35, 14.89], [-1.9, 2.62, 14.89], [-5.63, 8.54, 14.89], [-1.76, 6.12, 14.89], [-0.01, 3.35, 14.89], [-2.0, 0.67, 14.89], [-2.81, 5.33, 16.53], [-4.73, 2.71, 16.53], [-2.87, 0.02, 16.53], [-4.71, 7.96, 16.53], [-2.82, 3.21, 16.53], [-4.63, 0.78, 16.53], [-2.83, 8.68, 16.53], [-4.82, 6.0, 16.53], [-5.67, 0.0, 18.16], [-1.86, 8.04, 18.16], [-0.0, 5.35, 18.16], [-1.9, 2.62, 18.16], [-5.63, 8.54, 18.16], [-1.76, 6.12, 18.16], [-0.01, 3.35, 18.16], [-2.0, 0.67, 18.16], [-2.81, 5.33, 19.79], [-4.73, 2.71, 19.79], [-2.87, 0.02, 19.79], [-4.71, 7.96, 19.79], [-2.82, 3.21, 19.79], [-4.63, 0.78, 19.79], [-2.83, 8.68, 19.79], [-4.82, 6.0, 19.79], [-5.67, 0.0, 21.42], [-1.86, 8.04, 21.42], [-0.0, 5.35, 21.42], [-1.9, 2.62, 21.42], [-5.63, 8.54, 21.42], [-1.76, 6.12, 21.42], [-0.01, 3.35, 21.42], [-2.0, 0.67, 21.42], [-2.81, 5.33, 23.05], [-4.73, 2.71, 23.05], [-2.87, 0.02, 23.05], [-4.71, 7.96, 23.05], [-2.82, 3.21, 23.05], [-4.63, 0.78, 23.05], [-2.83, 8.68, 23.05], [-4.82, 6.0, 23.05], [-5.63, 10.66, 24.66], [-1.86, 8.01, 24.66], [-0.02, 5.35, 24.65], [-1.88, 2.63, 24.65], [-5.67, 8.54, 24.66], [-1.8, 6.08, 24.79], [-0.01, 3.35, 24.66], [-2.01, 0.67, 24.69], [-2.77, 5.32, 26.53], [-4.73, 2.71, 26.17], [-2.81, 10.64, 26.3], [-4.69, 7.94, 26.2], [-2.88, 3.22, 26.22], [-4.62, 0.78, 26.3], [-2.86, 8.64, 26.24], [-4.8, 6.0, 26.32], [-5.64, 0.09, 27.95], [-2.14, 8.08, 27.97], [-11.17, 5.24, 27.82], [-2.17, 2.52, 27.86], [-5.53, 8.53, 27.85], [-1.66, 6.07, 28.31], [-0.24, 3.29, 27.7], [-2.04, 0.57, 27.95], [-8.59, 5.26, 6.72], [-10.17, 2.55, 7.02], [-8.72, 10.59, 6.99], [-10.2, 7.87, 7.07], [-8.46, 3.23, 6.78], [-10.36, 0.77, 6.57], [-8.56, 8.75, 6.91], [-10.48, 6.09, 6.72], [-0.05, 0.02, 8.24], [-7.53, 8.04, 8.38], [-5.65, 5.36, 8.31], [-7.54, 2.66, 8.36], [0.01, 8.57, 8.44], [-7.43, 6.1, 8.27], [-5.66, 3.35, 8.37], [-7.7, 0.7, 8.38], [-8.47, 5.35, 9.97], [-10.38, 2.7, 10.04], [-8.56, 0.01, 10.02], [-10.38, 7.96, 10.05], [-8.48, 3.22, 10.01], [-10.34, 0.77, 9.95], [-8.5, 8.67, 10.03], [-10.5, 6.0, 9.99], [-11.35, 0.0, 11.63], [-7.54, 8.04, 11.63], [-5.68, 5.35, 11.63], [-7.57, 2.62, 11.63], [-11.31, 8.54, 11.63], [-7.44, 6.12, 11.63], [-5.69, 3.35, 11.63], [-7.68, 0.67, 11.63], [-8.49, 5.33, 13.26], [-10.4, 2.71, 13.26], [-8.54, 0.02, 13.26], [-10.39, 7.96, 13.26], [-8.5, 3.21, 13.26], [-10.3, 0.78, 13.26], [-8.5, 8.68, 13.26], [-10.49, 6.0, 13.26], [-11.35, 0.0, 14.89], [-7.54, 8.04, 14.89], [-5.68, 5.35, 14.89], [-7.57, 2.62, 14.89], [-11.31, 8.54, 14.89], [-7.44, 6.12, 14.89], [-5.69, 3.35, 14.89], [-7.68, 0.67, 14.89], [-8.49, 5.33, 16.53], [-10.4, 2.71, 16.53], [-8.54, 0.02, 16.53], [-10.39, 7.96, 16.53], [-8.5, 3.21, 16.53], [-10.3, 0.78, 16.53], [-8.5, 8.68, 16.53], [-10.49, 6.0, 16.53], [-11.35, 0.0, 18.16], [-7.54, 8.04, 18.16], [-5.68, 5.35, 18.16], [-7.57, 2.62, 18.16], [-11.31, 8.54, 18.16], [-7.44, 6.12, 18.16], [-5.69, 3.35, 18.16], [-7.68, 0.67, 18.16], [-8.49, 5.33, 19.79], [-10.4, 2.71, 19.79], [-8.54, 0.02, 19.79], [-10.39, 7.96, 19.79], [-8.5, 3.21, 19.79], [-10.3, 0.78, 19.79], [-8.5, 8.68, 19.79], [-10.49, 6.0, 19.79], [-11.35, 0.0, 21.42], [-7.54, 8.04, 21.42], [-5.68, 5.35, 21.42], [-7.57, 2.62, 21.42], [-11.31, 8.54, 21.42], [-7.44, 6.12, 21.42], [-5.69, 3.35, 21.42], [-7.68, 0.67, 21.42], [-8.49, 5.33, 23.05], [-10.4, 2.71, 23.05], [-8.54, 0.02, 23.05], [-10.39, 7.96, 23.05], [-8.5, 3.21, 23.05], [-10.3, 0.78, 23.05], [-8.5, 8.68, 23.05], [-10.49, 6.0, 23.05], [0.04, 10.65, 24.65], [-7.56, 8.05, 24.66], [-5.67, 5.35, 24.66], [-7.58, 2.64, 24.65], [-11.31, 8.53, 24.72], [-7.44, 6.12, 24.74], [-5.73, 3.36, 24.63], [-7.68, 0.68, 24.7], [-8.49, 5.38, 26.38], [-10.41, 2.7, 26.25], [-8.53, 0.04, 26.32], [-10.44, 7.98, 26.39], [-8.52, 3.26, 26.27], [-10.28, 0.78, 26.28], [-8.52, 8.7, 26.34], [-10.49, 6.04, 26.27], [-11.26, 0.09, 27.94], [-7.48, 8.12, 27.9], [-5.74, 5.42, 27.89], [-7.53, 2.74, 27.83], [-0.19, 8.53, 28.0], [-7.54, 6.18, 28.14], [-5.62, 3.38, 27.78], [-7.69, 0.81, 27.94], [-10.11, 4.73, 41.32], [-0.64, 6.15, 41.43], [-0.63, 8.65, 41.43], [-0.64, 7.4, 39.37], [-10.1, 8.73, 39.53], [-10.1, 6.07, 39.52], [-10.11, 4.73, 37.57], [-0.65, 6.06, 37.57], [-0.63, 8.74, 37.57], [-0.64, 7.4, 35.68], [-10.1, 8.74, 35.68], [-10.1, 6.06, 35.68], [-10.11, 4.75, 33.81], [-0.64, 6.11, 33.71], [-0.66, 8.68, 33.67], [-0.69, 7.38, 31.66], [-10.09, 8.72, 31.84], [-10.12, 6.07, 31.89], [-10.21, 4.82, 30.04], [-0.88, 5.89, 29.93], [-0.36, 8.77, 29.78], [-10.08, 10.07, 41.32], [-0.67, 0.82, 41.43], [-0.65, 3.32, 41.43], [-0.66, 2.07, 39.37], [-10.12, 3.4, 39.53], [-10.13, 0.73, 39.52], [-10.09, 10.06, 37.57], [-0.67, 0.72, 37.57], [-0.66, 3.41, 37.57], [-0.67, 2.06, 35.68], [-10.12, 3.4, 35.68], [-10.13, 0.72, 35.68], [-10.09, 10.0, 33.81], [-0.66, 0.68, 33.87], [-0.68, 3.47, 33.85], [-0.69, 2.08, 32.17], [-10.16, 3.42, 31.85], [-10.16, 0.8, 32.04], [-10.02, 10.25, 30.2], [-0.56, 0.94, 30.27], [-0.4, 3.23, 29.5], [-2.54, 4.73, 41.32], [-4.43, 6.15, 41.43], [-4.41, 8.65, 41.43], [-4.42, 7.4, 39.37], [-2.53, 8.73, 39.53], [-2.53, 6.07, 39.52], [-2.54, 4.73, 37.57], [-4.43, 6.06, 37.57], [-4.41, 8.74, 37.57], [-4.42, 7.4, 35.68], [-2.53, 8.74, 35.68], [-2.53, 6.06, 35.68], [-2.54, 4.8, 33.77], [-4.44, 6.1, 33.76], [-4.39, 8.71, 33.73], [-4.37, 7.42, 31.82], [-2.52, 8.82, 31.69], [-2.58, 5.93, 31.73], [-2.63, 4.36, 29.83], [-4.44, 5.9, 30.0], [-4.46, 8.34, 29.32], [-2.52, 10.07, 41.32], [-4.45, 0.82, 41.43], [-4.44, 3.32, 41.43], [-4.45, 2.07, 39.37], [-2.55, 3.4, 39.53], [-2.56, 0.73, 39.52], [-2.52, 10.06, 37.57], [-4.46, 0.72, 37.57], [-4.44, 3.41, 37.57], [-4.45, 2.06, 35.68], [-2.55, 3.4, 35.68], [-2.56, 0.72, 35.68], [-2.51, 10.04, 33.76], [-4.46, 0.68, 33.85], [-4.41, 3.44, 33.81], [-4.4, 2.04, 32.1], [-2.55, 3.37, 31.87], [-2.54, 0.72, 31.84], [-2.38, 10.25, 29.8], [-4.41, 0.87, 30.12], [-4.66, 3.17, 29.33], [-6.33, 4.73, 41.32], [-8.21, 6.15, 41.43], [-8.2, 8.65, 41.43], [-8.21, 7.4, 39.37], [-6.31, 8.73, 39.53], [-6.32, 6.07, 39.52], [-6.33, 4.73, 37.57], [-8.22, 6.06, 37.57], [-8.2, 8.74, 37.57], [-8.21, 7.4, 35.68], [-6.31, 8.74, 35.68], [-6.32, 6.06, 35.68], [-6.33, 4.75, 33.8], [-8.23, 6.07, 33.75], [-8.2, 8.69, 33.76], [-8.22, 7.35, 31.81], [-6.32, 8.66, 31.94], [-6.28, 6.09, 31.88], [-6.29, 4.62, 30.28], [-8.2, 5.89, 29.79], [-8.16, 8.87, 30.07], [-6.3, 10.07, 41.32], [-8.24, 0.82, 41.43], [-8.22, 3.32, 41.43], [-8.23, 2.07, 39.37], [-6.34, 3.4, 39.53], [-6.34, 0.73, 39.52], [-6.3, 10.06, 37.57], [-8.24, 0.72, 37.57], [-8.22, 3.41, 37.57], [-8.23, 2.06, 35.68], [-6.34, 3.4, 35.68], [-6.34, 0.72, 35.68], [-6.32, 10.04, 33.82], [-8.25, 0.72, 33.77], [-8.23, 3.4, 33.76], [-8.25, 2.04, 31.86], [-6.32, 3.3, 31.97], [-6.29, 0.77, 31.96], [-6.1, 10.05, 30.3], [-8.12, 0.61, 29.69], [-8.29, 3.44, 30.02]], "relaxed_positions_A": [[-2.91, 5.26, 6.72], [-4.49, 2.55, 7.02], [-3.04, 10.59, 6.99], [-4.52, 7.87, 7.07], [-2.78, 3.23, 6.78], [-4.68, 0.77, 6.57], [-2.88, 8.75, 6.91], [-4.81, 6.09, 6.72], [-5.72, 0.02, 8.24], [-1.85, 8.04, 8.38], [0.02, 5.36, 8.31], [-1.86, 2.66, 8.36], [-5.66, 8.57, 8.44], [-1.75, 6.1, 8.27], [-11.34, 3.35, 8.37], [-2.03, 0.7, 8.38], [-2.79, 5.35, 9.97], [-4.71, 2.7, 10.04], [-2.88, 0.01, 10.02], [-4.7, 7.96, 10.05], [-2.81, 3.22, 10.01], [-4.66, 0.77, 9.95], [-2.83, 8.67, 10.03], [-4.82, 6.0, 9.99], [-5.67, 0.0, 11.63], [-1.86, 8.04, 11.63], [-0.0, 5.35, 11.63], [-1.9, 2.62, 11.63], [-5.63, 8.54, 11.63], [-1.76, 6.12, 11.63], [-0.01, 3.35, 11.63], [-2.0, 0.67, 11.63], [-2.81, 5.33, 13.26], [-4.73, 2.71, 13.26], [-2.87, 0.02, 13.26], [-4.71, 7.96, 13.26], [-2.82, 3.21, 13.26], [-4.63, 0.78, 13.26], [-2.83, 8.68, 13.26], [-4.82, 6.0, 13.26], [-5.67, 0.0, 14.89], [-1.86, 8.04, 14.89], [-0.0, 5.35, 14.89], [-1.9, 2.62, 14.89], [-5.63, 8.54, 14.89], [-1.76, 6.12, 14.89], [-0.01, 3.35, 14.89], [-2.0, 0.67, 14.89], [-2.81, 5.33, 16.53], [-4.73, 2.71, 16.53], [-2.87, 0.02, 16.53], [-4.71, 7.96, 16.53], [-2.82, 3.21, 16.53], [-4.63, 0.78, 16.53], [-2.83, 8.68, 16.53], [-4.82, 6.0, 16.53], [-5.67, 0.0, 18.16], [-1.86, 8.04, 18.16], [-0.0, 5.35, 18.16], [-1.9, 2.62, 18.16], [-5.63, 8.54, 18.16], [-1.76, 6.12, 18.16], [-0.01, 3.35, 18.16], [-2.0, 0.67, 18.16], [-2.81, 5.33, 19.79], [-4.73, 2.71, 19.79], [-2.87, 0.02, 19.79], [-4.71, 7.96, 19.79], [-2.82, 3.21, 19.79], [-4.63, 0.78, 19.79], [-2.83, 8.68, 19.79], [-4.82, 6.0, 19.79], [-5.67, 0.0, 21.42], [-1.86, 8.04, 21.42], [-0.0, 5.35, 21.42], [-1.9, 2.62, 21.42], [-5.63, 8.54, 21.42], [-1.76, 6.12, 21.42], [-0.01, 3.35, 21.42], [-2.0, 0.67, 21.42], [-2.81, 5.33, 23.05], [-4.73, 2.71, 23.05], [-2.87, 0.02, 23.05], [-4.71, 7.96, 23.05], [-2.82, 3.21, 23.05], [-4.63, 0.78, 23.05], [-2.83, 8.68, 23.05], [-4.82, 6.0, 23.05], [-5.62, 10.66, 24.68], [-1.85, 8.01, 24.68], [-0.03, 5.36, 24.66], [-1.88, 2.64, 24.67], [-5.67, 8.54, 24.63], [-1.81, 6.07, 24.79], [-0.01, 3.36, 24.65], [-2.01, 0.68, 24.67], [-2.75, 5.33, 26.58], [-4.72, 2.72, 26.17], [-2.8, 10.67, 26.3], [-4.69, 7.94, 26.19], [-2.87, 3.24, 26.22], [-4.62, 0.79, 26.3], [-2.86, 8.66, 26.22], [-4.79, 6.0, 26.3], [-5.63, 0.09, 27.96], [-2.14, 8.14, 27.99], [-11.14, 5.29, 27.83], [-2.19, 2.55, 27.91], [-5.54, 8.55, 27.79], [-1.62, 6.19, 28.26], [-0.22, 3.34, 27.69], [-2.01, 0.62, 27.92], [-8.59, 5.26, 6.72], [-10.17, 2.55, 7.02], [-8.72, 10.59, 6.99], [-10.2, 7.87, 7.07], [-8.46, 3.23, 6.78], [-10.36, 0.77, 6.57], [-8.56, 8.75, 6.91], [-10.48, 6.09, 6.72], [-0.05, 0.02, 8.24], [-7.53, 8.04, 8.38], [-5.65, 5.36, 8.31], [-7.54, 2.66, 8.36], [0.01, 8.57, 8.44], [-7.43, 6.1, 8.27], [-5.66, 3.35, 8.37], [-7.7, 0.7, 8.38], [-8.47, 5.35, 9.97], [-10.38, 2.7, 10.04], [-8.56, 0.01, 10.02], [-10.38, 7.96, 10.05], [-8.48, 3.22, 10.01], [-10.34, 0.77, 9.95], [-8.5, 8.67, 10.03], [-10.5, 6.0, 9.99], [-11.35, 0.0, 11.63], [-7.54, 8.04, 11.63], [-5.68, 5.35, 11.63], [-7.57, 2.62, 11.63], [-11.31, 8.54, 11.63], [-7.44, 6.12, 11.63], [-5.69, 3.35, 11.63], [-7.68, 0.67, 11.63], [-8.49, 5.33, 13.26], [-10.4, 2.71, 13.26], [-8.54, 0.02, 13.26], [-10.39, 7.96, 13.26], [-8.5, 3.21, 13.26], [-10.3, 0.78, 13.26], [-8.5, 8.68, 13.26], [-10.49, 6.0, 13.26], [-11.35, 0.0, 14.89], [-7.54, 8.04, 14.89], [-5.68, 5.35, 14.89], [-7.57, 2.62, 14.89], [-11.31, 8.54, 14.89], [-7.44, 6.12, 14.89], [-5.69, 3.35, 14.89], [-7.68, 0.67, 14.89], [-8.49, 5.33, 16.53], [-10.4, 2.71, 16.53], [-8.54, 0.02, 16.53], [-10.39, 7.96, 16.53], [-8.5, 3.21, 16.53], [-10.3, 0.78, 16.53], [-8.5, 8.68, 16.53], [-10.49, 6.0, 16.53], [-11.35, 0.0, 18.16], [-7.54, 8.04, 18.16], [-5.68, 5.35, 18.16], [-7.57, 2.62, 18.16], [-11.31, 8.54, 18.16], [-7.44, 6.12, 18.16], [-5.69, 3.35, 18.16], [-7.68, 0.67, 18.16], [-8.49, 5.33, 19.79], [-10.4, 2.71, 19.79], [-8.54, 0.02, 19.79], [-10.39, 7.96, 19.79], [-8.5, 3.21, 19.79], [-10.3, 0.78, 19.79], [-8.5, 8.68, 19.79], [-10.49, 6.0, 19.79], [-11.35, 0.0, 21.42], [-7.54, 8.04, 21.42], [-5.68, 5.35, 21.42], [-7.57, 2.62, 21.42], [-11.31, 8.54, 21.42], [-7.44, 6.12, 21.42], [-5.69, 3.35, 21.42], [-7.68, 0.67, 21.42], [-8.49, 5.33, 23.05], [-10.4, 2.71, 23.05], [-8.54, 0.02, 23.05], [-10.39, 7.96, 23.05], [-8.5, 3.21, 23.05], [-10.3, 0.78, 23.05], [-8.5, 8.68, 23.05], [-10.49, 6.0, 23.05], [0.04, 10.66, 24.68], [-7.56, 8.04, 24.67], [-5.67, 5.35, 24.67], [-7.58, 2.64, 24.66], [-11.31, 8.53, 24.7], [-7.44, 6.11, 24.73], [-5.72, 3.35, 24.62], [-7.67, 0.68, 24.68], [-8.47, 5.39, 26.4], [-10.41, 2.72, 26.26], [-8.53, 0.04, 26.31], [-10.43, 8.0, 26.39], [-8.51, 3.27, 26.25], [-10.27, 0.8, 26.26], [-8.52, 8.71, 26.31], [-10.46, 6.06, 26.25], [-11.23, 0.13, 27.96], [-7.49, 8.13, 27.9], [-5.71, 5.43, 27.91], [-7.54, 2.75, 27.84], [-0.17, 8.58, 27.98], [-7.52, 6.18, 28.14], [-5.62, 3.38, 27.77], [-7.68, 0.81, 27.91], [-10.1, 4.72, 41.36], [-0.63, 6.13, 41.47], [-0.61, 8.63, 41.48], [-0.63, 7.38, 39.42], [-10.08, 8.71, 39.57], [-10.09, 6.05, 39.57], [-10.1, 4.71, 37.61], [-0.64, 6.04, 37.61], [-0.62, 8.72, 37.61], [-0.63, 7.38, 35.72], [-10.09, 8.72, 35.72], [-10.09, 6.04, 35.72], [-10.09, 4.72, 33.85], [-0.62, 6.1, 33.72], [-0.67, 8.65, 33.67], [-0.68, 7.34, 31.65], [-10.1, 8.71, 31.83], [-10.11, 6.05, 31.9], [-10.21, 4.82, 30.03], [-0.94, 5.86, 29.9], [-0.35, 8.79, 29.79], [-10.07, 10.05, 41.36], [-0.66, 0.8, 41.47], [-0.64, 3.3, 41.48], [-0.65, 2.05, 39.42], [-10.11, 3.38, 39.57], [-10.11, 0.71, 39.57], [-10.08, 10.04, 37.61], [-0.66, 0.7, 37.61], [-0.64, 3.39, 37.61], [-0.65, 2.04, 35.72], [-10.11, 3.38, 35.72], [-10.12, 0.7, 35.72], [-10.09, 9.95, 33.84], [-0.65, 0.66, 33.9], [-0.67, 3.46, 33.9], [-0.68, 2.07, 32.2], [-10.17, 3.42, 31.85], [-10.15, 0.79, 32.07], [-10.01, 10.27, 30.21], [-0.57, 0.94, 30.3], [-0.41, 3.24, 29.49], [-2.53, 4.72, 41.36], [-4.42, 6.13, 41.47], [-4.4, 8.63, 41.48], [-4.41, 7.38, 39.42], [-2.52, 8.71, 39.57], [-2.52, 6.05, 39.57], [-2.53, 4.71, 37.61], [-4.42, 6.04, 37.61], [-4.4, 8.72, 37.61], [-4.41, 7.38, 35.72], [-2.52, 8.72, 35.72], [-2.52, 6.04, 35.72], [-2.53, 4.8, 33.82], [-4.43, 6.09, 33.79], [-4.37, 8.69, 33.75], [-4.35, 7.36, 31.86], [-2.52, 8.8, 31.69], [-2.58, 5.88, 31.72], [-2.65, 4.26, 29.85], [-4.42, 5.91, 29.98], [-4.54, 8.37, 29.32], [-2.5, 10.05, 41.36], [-4.44, 0.8, 41.47], [-4.42, 3.3, 41.48], [-4.44, 2.05, 39.42], [-2.54, 3.38, 39.57], [-2.55, 0.71, 39.57], [-2.51, 10.04, 37.61], [-4.45, 0.7, 37.61], [-4.43, 3.39, 37.61], [-4.44, 2.04, 35.72], [-2.54, 3.38, 35.72], [-2.55, 0.7, 35.72], [-2.5, 10.03, 33.79], [-4.46, 0.66, 33.87], [-4.4, 3.43, 33.84], [-4.4, 2.03, 32.11], [-2.54, 3.35, 31.93], [-2.54, 0.71, 31.86], [-2.36, 10.23, 29.79], [-4.38, 0.85, 30.14], [-4.68, 3.16, 29.35], [-6.31, 4.72, 41.36], [-8.2, 6.13, 41.47], [-8.18, 8.63, 41.48], [-8.2, 7.38, 39.42], [-6.3, 8.71, 39.57], [-6.3, 6.05, 39.57], [-6.32, 4.71, 37.61], [-8.21, 6.04, 37.61], [-8.19, 8.72, 37.61], [-8.2, 7.38, 35.72], [-6.3, 8.72, 35.72], [-6.31, 6.04, 35.72], [-6.32, 4.74, 33.82], [-8.22, 6.06, 33.77], [-8.19, 8.66, 33.77], [-8.21, 7.34, 31.81], [-6.29, 8.64, 31.94], [-6.28, 6.06, 31.88], [-6.3, 4.6, 30.24], [-8.19, 5.88, 29.8], [-8.17, 8.86, 30.05], [-6.29, 10.05, 41.36], [-8.23, 0.8, 41.47], [-8.21, 3.3, 41.48], [-8.22, 2.05, 39.42], [-6.33, 3.38, 39.57], [-6.33, 0.71, 39.57], [-6.29, 10.04, 37.61], [-8.23, 0.7, 37.61], [-8.21, 3.39, 37.61], [-8.22, 2.04, 35.72], [-6.33, 3.38, 35.72], [-6.33, 0.7, 35.72], [-6.31, 10.0, 33.85], [-8.24, 0.7, 33.79], [-8.21, 3.37, 33.78], [-8.24, 2.02, 31.87], [-6.31, 3.29, 31.97], [-6.28, 0.75, 31.97], [-6.1, 10.04, 30.28], [-8.1, 0.6, 29.68], [-8.31, 3.42, 30.01]], "largest_force_eV_per_A": 0.062}, "notes_on_the_results": {"warnings": ["The Fermi level has reached r²SCAN's own conduction band, whose carriers hold it back, so the barriers are less sure. The edges are read just behind the relaxed atoms.", "A negative barrier's size isn't reliable, since the edges were corrected after the charge had settled, and the k-mesh misses the band's extremum. It means that there is little or no barrier, and that the other is about the gap."]}, "run_times": ["structure search with the learned potential PET-MAD and D3 (350 atoms): 1,221 s on 16 vCPUs (AMD EPYC).", "r²SCAN+rVV10 potentials and edges of a bulk crystal in our DFT code (8 atoms): 13 s on 16 vCPUs (AMD EPYC).", "HSE06 band edges of a bulk crystal in our DFT code (8 atoms): 9 s on 16 vCPUs (Intel Xeon).", "r²SCAN+rVV10 relaxation of a slab in our DFT code, 3 runs (126 to 350 atoms): 88 to 1,206 s each on 16 vCPUs (AMD EPYC, Intel Xeon).", "r²SCAN+rVV10 single point of a slab in our DFT code (350 atoms): 353 s on 60 vCPUs (AMD EPYC).", "r²SCAN+rVV10 single point of a slab in our DFT code, 2 runs (126 to 224 atoms): 118 to 247 s each on 16 vCPUs (AMD EPYC, Intel Xeon)."]}